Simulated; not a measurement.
{"material": "Ibam Ba₂ZnBi₂(011) on Pnma MoO₃(100)", "family": "junctions of semiconductors and insulators", "design": {"substrate": "MoO3", "film": "Ba2ZnBi2", "fit": 1}, "method": "One abrupt interface between two stoichiometric slabs in vacuum, at 0 K, with the film strained to the substrate. Indices are on the axes of each space group's standard setting. Each crystal was relaxed beforehand in r²SCAN+rVV10 in VASP. The learned potential PET-MAD ranked its faces and endings, and with D3 chose the arrangement, and but for magnetic metals and some other magnets set the film's thinning and inner displacements and each slab's far face, which DFT holds as they are. r²SCAN+rVV10 in our DFT code (PAW, 480 eV, dipole correction) relaxed up to 6 Å on each side of the interface, and the same atoms of each slab alone, for up to three pairs of endings. The values are those of the pair with the highest work of separation less the cost of its two cuts, which is the potential's less what the bare slabs gain in DFT. Band edges are those of the unstrained bulk crystals in HSE06, plus any spin–orbit shift from r²SCAN in VASP, lined up by the atoms' potentials in each slab's middle, and followed to the interface along any field there.", "check_against_measurements": {"summary": "The valence offsets were compared with published measurements on 103 pairs, whatever face was measured, and the conduction offsets on 40, many of them derived from measured gaps. They were 0.91 and 0.93 eV off (root mean square). Half of the valence offsets were within 0.38 eV, but 19 missed by over 1 eV, and the worst by 3.9 eV. Sorted afterwards, those with a face that is said to be made neutral by a partly filled plane, or with a warning of a field, did no better than predicting no change, and those with a gap of over 6 eV were about 1.2 eV off. The work and the dipole are unchecked. About a fifth of the library was added after this comparison: most of its magnets, ordered alloys and semimetals, every crystal of over 24 atoms, and those with Pr, Nd or a noble gas.", "properties": {"valence offset": {"bar": "missed, with a mean error in a change of 0.92 eV, against a bar of 0.35 and 1.76 for predicting no change", "least_change_taken_as_resolved": "0.95 eV"}, "conduction offset": {"bar": "missed, with a mean error in a change of 0.70 eV, against a bar of 0.35 and 1.42 for predicting no change", "least_change_taken_as_resolved": "0.95 eV"}}}, "known_limit": "Our DFT code often warns that a k-mesh, which is shifted off Γ, lacks the crystal's symmetry. For 107 bulk crystals with that warning, the HSE06 gaps were within 0.1 eV of VASP's. Its effect on the slabs is untested.", "warnings": ["Spin–orbit coupling may close or invert Ba₂ZnBi₂'s gap, which these edges don't allow for, so they may be out by a few tenths of an eV.", "Nothing tests how far the two crystals would react in time, or whether this interface could be grown. Other faces, endings or oxygen contents can give very different values."], "caution": "Some of these results are doubtful; see the notes after them.", "substrate": {"formula": "MoO3", "space_group": "Pnma", "lattice_lengths_A": [13.616, 3.687, 3.901], "face": "(100)", "cells_in_the_ending": 1, "outer_planes_before_relaxing": "O, MoO at 1.8 Å, O at 2.2 Å", "on_the_relaxed_bare_face": "each element's outermost atom lies at a depth of 0.0 Å for O and 1.7 Å for Mo", "hse06_gap_eV": 3.2, "r2scan_rvv10_gap_without_spin_orbit_coupling_eV": 2.25, "spin_orbit_coupling_included": true, "bare_ionisation_energy_eV": 9.53, "bare_electron_affinity_eV": 6.32}, "film": {"formula": "Ba2ZnBi2", "space_group": "Ibam", "lattice_lengths_A": [7.304, 14.387, 7.094], "face": "(011)", "cells_in_the_ending": 1, "outer_planes_before_relaxing": "BaBi, Zn at 0.9 Å, BaBi at 1.7 Å", "on_the_relaxed_bare_face": "each element's outermost atom lies at a depth of 0.0 Å for Bi, 0.2 Å for Ba and 1.0 Å for Zn", "note": "The lattice lengths are the unstrained crystal's, and the bare levels the strained film's.", "hse06_gap_eV": 0.03, "r2scan_rvv10_gap_without_spin_orbit_coupling_eV": 0.37, "spin_orbit_coupling_included": true, "bare_ionisation_energy_eV": 3.24, "bare_electron_affinity_eV": 3.21}, "fit": "1 cell of Ba₂ZnBi₂(011) on 4 of MoO₃(100), with [100] along [010], in 57.5 Å² and 131 atoms; the film is strained by +1.0% and −2.7% in the plane and +1.0% along its normal", "values": {"valence_offset_eV": 3.66, "conduction_offset_eV": 0.49, "work_of_separation_J_per_m2": 1.63, "shortest_distance_across_A": 2.05, "interface_dipole_eV": -2.62, "alignment": "a broken gap (type III), with the lower conduction edge in MoO₃ and the higher valence edge in Ba₂ZnBi₂"}, "standard_errors": {"valence_offset_eV": 0.2, "conduction_offset_eV": 0.2, "interface_dipole_eV": 0.2}, "definitions": {"valence_offset_eV": "The film's valence edge less the substrate's.", "conduction_offset_eV": "The film's conduction edge less the substrate's.", "work_of_separation_J_per_m2": "The energy to part the interface into two relaxed slabs, with the film still strained.", "shortest_distance_across_A": "The shortest distance between an atom of the substrate and one of the film.", "interface_dipole_eV": "How far joining raises the film's levels against the substrate's, from where a common vacuum level puts them.", "standard_errors": "Rough allowances for tied endings, a field in a slab, charge in r²SCAN's bands or a semimetal's gap on the k-mesh. They aren't statistical, and leave out the method's own error."}, "search": ["the learned potential PET-MAD, with D3's dispersion, relaxed 32 placings, and has a work of separation of 1.72 J/m² for this one", "MoO₃ ends, before relaxing and in one cell of its face, in O, MoO at 1.8 Å, O at 2.2 Å", "Ba₂ZnBi₂ ends, before relaxing and in one cell of its face, in BaBi, Zn at 0.9 Å, BaBi at 1.7 Å"], "other_endings": [], "bonding": "shortest distance across 2.05 Å (Zn–O, the film's atom first); contacts within 1.17 times their covalent radii and 0.7 Å of both atoms' shortest: Zn–O 1.7 per nm² at 2.05 Å, Ba–O 19.1 per nm² at 2.65–3.22 Å", "structure": {"cell_A": [[-7.374, 0.0, 0.0], [-3.687, -7.803, 0.0], [0.0, 0.0, 56.0]], "symbols": "O Mo O O O O Mo O O Mo O O O O Mo O O Mo O O O O Mo O O Mo O O O O Mo O O Mo O O O O Mo O O Mo O O O O Mo O O Mo O O O O Mo O O Mo O O O O Mo O O Mo O O O O Mo O O Mo O O O O Mo O O Mo O O O O Mo O O Mo O O O O Mo O Bi Ba Zn Ba Bi Bi Ba Zn Ba Bi Bi Ba Zn Ba Bi Bi Ba Zn Ba Bi Bi Ba Zn Ba Bi Bi Ba Zn Ba Bi Bi Ba Zn Ba Bi", "substrate_atoms": 96, "positions_from_the_learned_potential_A": [[-6.45, -3.79, 6.84], [-6.45, -3.62, 8.5], [-6.46, -1.89, 8.72], [-4.61, -3.92, 9.04], [-10.14, -7.8, 10.88], [-4.61, -2.02, 11.18], [-4.61, -0.29, 11.4], [-4.61, -0.13, 13.07], [-6.45, -2.08, 13.66], [-6.45, -2.25, 15.33], [-6.45, -0.08, 15.55], [-4.61, -1.95, 15.86], [-6.45, -1.95, 17.68], [-4.61, -3.82, 17.99], [-4.61, -1.65, 18.21], [-4.61, -1.82, 19.88], [-6.45, -3.77, 20.47], [-6.44, -3.62, 22.12], [-6.45, -1.88, 22.4], [-4.62, -3.89, 22.77], [-6.46, -0.05, 24.75], [-4.54, -2.01, 24.9], [-4.59, -0.19, 24.97], [-4.44, -0.1, 26.72], [-2.77, -3.79, 6.84], [-2.77, -3.62, 8.5], [-2.77, -1.89, 8.72], [-8.3, -3.92, 9.04], [-6.46, -7.8, 10.88], [-8.3, -2.02, 11.18], [-0.92, -0.29, 11.4], [-0.92, -0.13, 13.07], [-2.77, -2.08, 13.66], [-2.77, -2.25, 15.33], [-2.77, -0.08, 15.55], [-8.3, -1.95, 15.86], [-2.77, -1.95, 17.68], [-8.3, -3.82, 17.99], [-0.92, -1.65, 18.21], [-0.92, -1.82, 19.88], [-2.77, -3.77, 20.47], [-2.76, -3.62, 22.13], [-2.76, -1.88, 22.37], [-8.26, -3.89, 22.79], [-6.46, -7.77, 24.43], [-1.0, -1.99, 24.91], [-0.98, -0.16, 24.99], [-1.15, -0.05, 26.75], [-6.45, -7.69, 6.84], [-6.45, -7.52, 8.5], [-6.46, -5.79, 8.72], [-0.93, -0.02, 9.04], [-6.46, -3.9, 10.88], [-4.61, -5.92, 11.18], [-4.61, -4.19, 11.4], [-4.61, -4.04, 13.07], [-6.45, -5.99, 13.66], [-6.45, -6.15, 15.33], [-6.45, -3.98, 15.55], [-4.61, -5.85, 15.86], [-6.45, -5.85, 17.68], [-4.61, -7.72, 17.99], [-4.61, -5.55, 18.21], [-4.61, -5.72, 19.88], [-6.45, -7.67, 20.47], [-6.45, -7.52, 22.13], [-6.45, -5.78, 22.38], [-4.59, -7.78, 22.76], [-6.44, -3.91, 24.74], [-4.56, -5.89, 24.98], [-4.56, -4.04, 25.04], [-4.26, -3.94, 26.79], [-10.14, -7.69, 6.84], [-10.14, -7.52, 8.5], [-2.77, -5.79, 8.72], [-4.61, -0.02, 9.04], [-2.77, -3.9, 10.88], [-8.3, -5.92, 11.18], [-8.3, -4.19, 11.4], [-8.3, -4.04, 13.07], [-10.14, -5.99, 13.66], [-10.14, -6.15, 15.33], [-2.77, -3.98, 15.55], [-8.3, -5.85, 15.86], [-2.77, -5.85, 17.68], [-8.3, -7.72, 17.99], [-8.3, -5.55, 18.21], [-8.3, -5.72, 19.88], [-10.14, -7.67, 20.47], [-10.15, -7.51, 22.11], [-2.76, -5.77, 22.37], [-8.32, -7.78, 22.76], [-2.75, -3.93, 24.46], [-8.35, -5.87, 25.01], [-8.3, -4.04, 24.99], [-8.49, -3.87, 26.82], [-1.89, -0.22, 49.16], [-9.19, -7.78, 48.86], [-2.93, -2.37, 48.08], [-5.6, -5.02, 47.3], [-9.31, -4.7, 47.17], [-4.92, -1.79, 45.9], [-1.13, -1.45, 45.61], [-3.42, -3.93, 44.89], [-8.65, -6.42, 44.11], [-4.97, -6.13, 43.97], [-1.93, -3.3, 42.54], [-5.63, -3.01, 42.4], [-3.45, -5.48, 41.65], [-1.94, -0.14, 40.9], [-9.3, -7.66, 40.75], [-4.98, -4.83, 39.34], [-8.65, -4.54, 39.19], [-3.45, -7.0, 38.44], [-4.96, -1.67, 37.69], [-1.28, -1.38, 37.54], [-9.31, -6.35, 36.12], [-5.63, -6.07, 35.97], [-7.14, -0.73, 35.22], [-1.94, -3.19, 34.47], [-5.62, -2.91, 34.33], [-5.11, -7.79, 32.99], [-8.84, -7.71, 32.5], [-7.96, -1.92, 31.29], [-5.26, -4.46, 31.37], [-9.19, -4.37, 30.9], [-6.18, -1.54, 29.33], [-2.77, -1.89, 27.75], [-7.11, -3.86, 28.33], [-10.17, -6.18, 27.32], [-7.35, -6.29, 29.46]], "relaxed_positions_A": [[-6.45, -3.79, 6.84], [-6.45, -3.62, 8.5], [-6.46, -1.89, 8.72], [-4.61, -3.92, 9.04], [-10.14, -7.8, 10.88], [-4.61, -2.02, 11.18], [-4.61, -0.29, 11.4], [-4.61, -0.13, 13.07], [-6.45, -2.08, 13.66], [-6.45, -2.25, 15.33], [-6.45, -0.08, 15.55], [-4.61, -1.95, 15.86], [-6.45, -1.95, 17.68], [-4.61, -3.82, 17.99], [-4.61, -1.65, 18.21], [-4.61, -1.82, 19.88], [-6.45, -3.77, 20.47], [-6.44, -3.66, 22.13], [-6.46, -1.87, 22.37], [-4.61, -3.84, 22.77], [-6.47, -0.01, 24.62], [-4.57, -1.96, 24.91], [-4.6, -0.1, 24.97], [-4.49, -0.07, 26.72], [-2.77, -3.79, 6.84], [-2.77, -3.62, 8.5], [-2.77, -1.89, 8.72], [-8.3, -3.92, 9.04], [-6.46, -7.8, 10.88], [-8.3, -2.02, 11.18], [-0.92, -0.29, 11.4], [-0.92, -0.13, 13.07], [-2.77, -2.08, 13.66], [-2.77, -2.25, 15.33], [-2.77, -0.08, 15.55], [-8.3, -1.95, 15.86], [-2.77, -1.95, 17.68], [-8.3, -3.82, 17.99], [-0.92, -1.65, 18.21], [-0.92, -1.82, 19.88], [-2.77, -3.77, 20.47], [-2.76, -3.65, 22.14], [-2.75, -1.86, 22.35], [-8.28, -3.83, 22.81], [-6.46, -7.75, 24.46], [-0.99, -1.94, 24.98], [-0.96, -0.09, 24.98], [-1.11, 0.05, 26.74], [-6.45, -7.69, 6.84], [-6.45, -7.52, 8.5], [-6.46, -5.79, 8.72], [-0.93, -0.02, 9.04], [-6.46, -3.9, 10.88], [-4.61, -5.92, 11.18], [-4.61, -4.19, 11.4], [-4.61, -4.04, 13.07], [-6.45, -5.99, 13.66], [-6.45, -6.15, 15.33], [-6.45, -3.98, 15.55], [-4.61, -5.85, 15.86], [-6.45, -5.85, 17.68], [-4.61, -7.72, 17.99], [-4.61, -5.55, 18.21], [-4.61, -5.72, 19.88], [-6.45, -7.67, 20.47], [-6.46, -7.55, 22.13], [-6.45, -5.76, 22.36], [-4.61, -7.72, 22.77], [-6.45, -3.89, 24.64], [-4.56, -5.82, 24.98], [-4.58, -3.96, 25.02], [-4.28, -3.86, 26.76], [-10.14, -7.69, 6.84], [-10.14, -7.52, 8.5], [-2.77, -5.79, 8.72], [-4.61, -0.02, 9.04], [-2.77, -3.9, 10.88], [-8.3, -5.92, 11.18], [-8.3, -4.19, 11.4], [-8.3, -4.04, 13.07], [-10.14, -5.99, 13.66], [-10.14, -6.15, 15.33], [-2.77, -3.98, 15.55], [-8.3, -5.85, 15.86], [-2.77, -5.85, 17.68], [-8.3, -7.72, 17.99], [-8.3, -5.55, 18.21], [-8.3, -5.72, 19.88], [-10.14, -7.67, 20.47], [-10.15, -7.56, 22.13], [-2.76, -5.77, 22.36], [-8.31, -7.73, 22.76], [-2.74, -3.89, 24.47], [-8.35, -5.83, 25.03], [-8.3, -3.97, 25.0], [-8.47, -3.85, 26.82], [-1.92, -0.15, 49.07], [-9.21, -7.7, 48.77], [-2.95, -2.29, 47.99], [-5.62, -4.95, 47.21], [-9.34, -4.63, 47.07], [-4.94, -1.72, 45.8], [-1.16, -1.38, 45.51], [-3.45, -3.86, 44.8], [-8.67, -6.34, 44.02], [-4.99, -6.06, 43.87], [-1.96, -3.23, 42.45], [-5.66, -2.94, 42.31], [-3.48, -5.4, 41.55], [-1.96, -0.07, 40.81], [-9.33, -7.58, 40.66], [-5.0, -4.75, 39.24], [-8.68, -4.47, 39.09], [-3.48, -6.93, 38.34], [-4.99, -1.59, 37.6], [-1.31, -1.3, 37.45], [-9.33, -6.28, 36.03], [-5.66, -5.99, 35.88], [-7.16, -0.65, 35.13], [-1.96, -3.12, 34.38], [-5.64, -2.83, 34.24], [-5.14, -7.73, 32.88], [-8.86, -7.61, 32.46], [-7.89, -1.87, 31.24], [-5.24, -4.4, 31.29], [-9.17, -4.32, 30.84], [-6.14, -1.48, 29.26], [-2.72, -1.83, 27.69], [-7.08, -3.83, 28.33], [-10.17, -6.07, 27.32], [-7.35, -6.29, 29.44]], "largest_force_eV_per_A": 0.073}, "notes_on_the_results": {"warnings": ["The slab of Ba₂ZnBi₂ carries a field, by which its levels are put 0.21 eV higher at the interface than in its middle. The values are less sure for that.", "In r²SCAN's narrower gaps the two crystals' bands overlap, so charge that passes between them may make the offsets too small.", "The joined cell has rearranged, moving an atom of Bi in Ba₂ZnBi₂ by 2.4 Å, and another search could end elsewhere."]}, "run_times": ["structure search with the learned potential PET-MAD and D3 (131 atoms): 684 s on 16 vCPUs (AMD EPYC).", "r²SCAN+rVV10 potentials and edges of a bulk crystal in our DFT code, 2 runs (10 to 16 atoms): 6 to 13 s each on 16 vCPUs (AMD EPYC).", "HSE06 band edges of a bulk crystal in our DFT code, 2 runs (10 to 16 atoms): 13 to 21 s each on 16 vCPUs (AMD EPYC, Intel Xeon).", "r²SCAN+rVV10 relaxation of a slab in our DFT code, 3 runs (35 to 131 atoms): 82 to 1,172 s each on 16 vCPUs (AMD EPYC, Intel Xeon).", "r²SCAN+rVV10 single point of a slab in our DFT code, 3 runs (35 to 131 atoms): 32 to 174 s each on 16 vCPUs (AMD EPYC, Intel Xeon)."]}